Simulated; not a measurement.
{"series": "On metals with an adatom, a metal atom takes 4 PF₃", "what_changes": "the surface", "about": "These values are gathered from the members' own records, and the series may have further members that aren't given here. A pair of members is compared in the methods that have both. The methods disagree on it if two put it in opposite orders, each by more than any stated margin, and it's otherwise too close to tell if one is within that margin. Signs are counted likewise. A percentage is null where the mean size is within the margin. Agreement between methods doesn't show that they're right.", "quantities": [{"quantity": "the energy of the whole removal from this site, in eV", "methods_and_checks": ["A model of a step in thermal atomic layer etching. Materials and reagents are varied systematically, so this pair needn't be a known or workable etch. Each value is the energy of its equation's right side less the left, so a large positive one is a very unfavourable step. What isn't in square brackets is a gas. Each gas is the one written molecule, though some would condense or form dimers, as those of Al and Ga do strongly. Plane-wave PAW DFT, with no zero-point terms. Learned potentials proposed the structures, r²SCAN+rVV10 converged them, and any other method is a single point on those. RPBE has no dispersion term, so can put a state that dispersion binds, as it does a large adsorbed molecule, far too high. This sort of step hasn't been checked against measurements on surfaces."], "members": [{"member": "Co(0001) with an adatom", "note": "[surface] + 4 PF₃ → [flat surface] + Co(PF₃)₄. Its own record lists a doubt.", "r²SCAN+rVV10": -2.75, "rev-vdW-DF2": -2.24, "RPBE": -1.58}, {"member": "Ni(111) with an adatom", "note": "[surface] + 4 PF₃ → [flat surface] + Ni(PF₃)₄.", "r²SCAN+rVV10": -3.97, "rev-vdW-DF2": -3.02, "RPBE": -2.39}], "agreement": {"margin": 0.03, "rev-vdW-DF2 against r²SCAN+rVV10": {"on_each_member's_sign": {"agree": 2, "disagree": 0}, "on_each_pair's_order": {"agree": 1, "disagree": 0}, "mean_difference": 0.73, "mean_absolute_difference_as_percent_of_the_mean_size": 21.7, "mean_absolute_difference_in_changes_between_members_as_percent_of_their_mean_size": 36.1}, "RPBE against r²SCAN+rVV10": {"on_each_member's_sign": {"agree": 2, "disagree": 0}, "on_each_pair's_order": {"agree": 1, "disagree": 0}, "mean_difference": 1.38, "mean_absolute_difference_as_percent_of_the_mean_size": 40.9, "mean_absolute_difference_in_changes_between_members_as_percent_of_their_mean_size": 33.6}}}, {"quantity": "the energy of the whole removal from the bulk crystal, in eV", "methods_and_checks": ["A model of a step in thermal atomic layer etching. Materials and reagents are varied systematically, so this pair needn't be a known or workable etch. Each value is the energy of its equation's right side less the left, so a large positive one is a very unfavourable step. What isn't in square brackets is a gas. Each gas is the one written molecule, though some would condense or form dimers, as those of Al and Ga do strongly. Plane-wave PAW DFT, with no zero-point terms. Learned potentials proposed the structures, r²SCAN+rVV10 converged them, and any other method is a single point on those. RPBE has no dispersion term, so can put a state that dispersion binds, as it does a large adsorbed molecule, far too high. This sort of step hasn't been checked against measurements on surfaces."], "members": [{"member": "Co(0001) with an adatom", "note": "[Co's share of the crystal] + 4 PF₃ → Co(PF₃)₄. It doesn't depend on the face. Its own record lists a doubt.", "r²SCAN+rVV10": -1.9, "rev-vdW-DF2": -1.17, "RPBE": -0.73}, {"member": "Ni(111) with an adatom", "note": "[Ni's share of the crystal] + 4 PF₃ → Ni(PF₃)₄. It doesn't depend on the face.", "r²SCAN+rVV10": -2.67, "rev-vdW-DF2": -1.88, "RPBE": -1.39}], "agreement": {"margin": 0.03, "rev-vdW-DF2 against r²SCAN+rVV10": {"on_each_member's_sign": {"agree": 2, "disagree": 0}, "on_each_pair's_order": {"agree": 1, "disagree": 0}, "mean_difference": 0.76, "mean_absolute_difference_as_percent_of_the_mean_size": 33.3, "mean_absolute_difference_in_changes_between_members_as_percent_of_their_mean_size": 7.8}, "RPBE against r²SCAN+rVV10": {"on_each_member's_sign": {"agree": 2, "disagree": 0}, "on_each_pair's_order": {"agree": 1, "disagree": 0}, "mean_difference": 1.23, "mean_absolute_difference_as_percent_of_the_mean_size": 53.6, "mean_absolute_difference_in_changes_between_members_as_percent_of_their_mean_size": 14.3}}}]}